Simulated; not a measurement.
{"material": "C2/m In₂Ge₂O₇(010) on P-3c1 Mg₄Ta₂O₉(0001)", "family": "junctions of semiconductors and insulators", "design": {"substrate": "Mg4Ta2O9", "film": "In2Ge2O7", "fit": 1}, "method": "One abrupt interface between two stoichiometric slabs in vacuum, at 0 K, with the film strained to the substrate. Indices are on the axes of each space group's standard setting. Each crystal was relaxed beforehand in r²SCAN+rVV10 in VASP. The learned potential PET-MAD ranked its faces and endings, and with D3 chose the arrangement, and but for magnetic metals and some other magnets set the film's thinning and inner displacements and each slab's far face, which DFT holds as they are. r²SCAN+rVV10 in our DFT code (PAW, 480 eV, dipole correction) relaxed up to 6 Å on each side of the interface, and the same atoms of each slab alone, for up to three pairs of endings. The values are those of the pair with the highest work of separation less the cost of its two cuts, which is the potential's less what the bare slabs gain in DFT. Band edges are those of the unstrained bulk crystals in HSE06, plus any spin–orbit shift from r²SCAN in VASP, lined up by the atoms' potentials in each slab's middle, and followed to the interface along any field there.", "check_against_measurements": {"summary": "The valence offsets were compared with published measurements on 103 pairs, whatever face was measured, and the conduction offsets on 40, many of them derived from measured gaps. They were 0.91 and 0.93 eV off (root mean square). Half of the valence offsets were within 0.38 eV, but 19 missed by over 1 eV, and the worst by 3.9 eV. Sorted afterwards, those with a face that is said to be made neutral by a partly filled plane, or with a warning of a field, did no better than predicting no change, and those with a gap of over 6 eV were about 1.2 eV off. The work and the dipole are unchecked. About a fifth of the library was added after this comparison: most of its magnets, ordered alloys and semimetals, every crystal of over 24 atoms, and those with Pr, Nd or a noble gas.", "properties": {"valence offset": {"bar": "missed, with a mean error in a change of 0.92 eV, against a bar of 0.35 and 1.76 for predicting no change", "least_change_taken_as_resolved": "0.95 eV"}, "conduction offset": {"bar": "missed, with a mean error in a change of 0.70 eV, against a bar of 0.35 and 1.42 for predicting no change", "least_change_taken_as_resolved": "0.95 eV"}}}, "warnings": ["Only those faces of Mg₄Ta₂O₉ that have small cells were tried, so it may have one of lower energy.", "Nothing tests how far the two crystals would react in time, or whether this interface could be grown. Other faces, endings or oxygen contents can give very different values."], "substrate": {"formula": "Mg4Ta2O9", "space_group": "P-3c1", "lattice_lengths_A": [5.135, 5.135, 13.96], "face": "(0001)", "cells_in_the_ending": 1, "outer_planes_before_relaxing": "Mg, O₃ at 1.0 Å, Ta at 1.8 Å, Mg at 2.4 Å", "on_the_relaxed_bare_face": "each element's outermost atom lies at a depth of 0.0 Å for Mg, 0.3 Å for O and 1.2 Å for Ta", "hse06_gap_eV": 5.89, "r2scan_rvv10_gap_without_spin_orbit_coupling_eV": 4.82, "spin_orbit_coupling_included": true, "bare_ionisation_energy_eV": 6.44, "bare_electron_affinity_eV": 0.55}, "film": {"formula": "In2Ge2O7", "space_group": "C2/m", "lattice_lengths_A": [6.693, 8.808, 4.938], "face": "(010)", "cells_in_the_ending": 1, "outer_planes_before_relaxing": "InO₂, Ge₂O₃ at 1.7 Å", "on_the_relaxed_bare_face": "each element's outermost atom lies at a depth of 0.0 Å for O, 0.2 Å for In and 1.4 Å for Ge", "note": "The lattice lengths are the unstrained crystal's, and the bare levels the strained film's.", "hse06_gap_eV": 3.88, "r2scan_rvv10_gap_without_spin_orbit_coupling_eV": 2.72, "spin_orbit_coupling_included": true, "bare_ionisation_energy_eV": 8.32, "bare_electron_affinity_eV": 4.44}, "fit": "2 cells of In₂Ge₂O₇(010) on 3 of Mg₄Ta₂O₉(0001), with [001] along [11-20], in 68.5 Å² and 245 atoms; the film is strained by +4.8% and +1.2% in the plane and −3.7% along its normal", "values": {"valence_offset_eV": -0.15, "conduction_offset_eV": -2.16, "work_of_separation_J_per_m2": 1.71, "shortest_distance_across_A": 1.9, "interface_dipole_eV": 1.73, "alignment": "staggered (type II), with the lower conduction edge in In₂Ge₂O₇ and the higher valence edge in Mg₄Ta₂O₉"}, "standard_errors": {}, "definitions": {"valence_offset_eV": "The film's valence edge less the substrate's.", "conduction_offset_eV": "The film's conduction edge less the substrate's.", "work_of_separation_J_per_m2": "The energy to part the interface into two relaxed slabs, with the film still strained.", "shortest_distance_across_A": "The shortest distance between an atom of the substrate and one of the film.", "interface_dipole_eV": "How far joining raises the film's levels against the substrate's, from where a common vacuum level puts them."}, "search": ["the learned potential PET-MAD, with D3's dispersion, relaxed 32 placings, and has a work of separation of 1.77 J/m² for this one", "Mg₄Ta₂O₉ ends, before relaxing and in one cell of its face, in Mg, O₃ at 1.0 Å, Ta at 1.8 Å, Mg at 2.4 Å", "In₂Ge₂O₇ ends, before relaxing and in one cell of its face, in InO₂, Ge₂O₃ at 1.7 Å"], "other_endings": [], "bonding": "shortest distance across 1.90 Å (O–Mg, the film's atom first); contacts within 1.17 times their covalent radii and 0.7 Å of both atoms' shortest: O–Mg 5.8 per nm² at 1.90–2.10 Å, In–O 4.4 per nm² at 2.19–2.30 Å", "structure": {"cell_A": [[5.135, 0.0, 0.0], [-2.568, 13.342, 0.0], [0.0, 0.0, 56.0]], "symbols": "Mg O O O Ta Mg O O O Mg Ta O O O Mg Mg O O O Ta Mg O O O Mg Ta O O O Mg Mg O O O Ta Mg O O O Mg Ta O O O Mg Mg O O O Ta Mg O O O Mg Ta O O O Mg Mg O O O Ta Mg O O O Mg Ta O O O Mg Mg O O O Ta Mg O O O Mg Ta O O O Mg Mg O O O Ta Mg O O O Mg Ta O O O Mg Mg O O O Ta Mg O O O Mg Ta O O O Mg Mg O O O Ta Mg O O O Mg Ta O O O Mg In O O Ge Ge O O O O O In In O O Ge Ge O O O O O In In O O Ge Ge O O O O O In In O O Ge Ge O O O O O In In O O Ge Ge O O O O O In In O O Ge Ge O O O O O In In O O Ge Ge O O O O O In In O O Ge Ge O O O O O In In O O Ge Ge O O O O O In In O O Ge Ge O O O O O In", "substrate_atoms": 135, "positions_from_the_learned_potential_A": [[-0.0, 2.96, 7.35], [4.19, 1.39, 7.74], [1.68, 0.12, 7.74], [1.84, 2.93, 7.74], [2.57, 13.34, 8.57], [2.57, 1.48, 9.1], [3.32, 3.15, 10.06], [0.75, 1.3, 10.06], [1.07, 13.34, 10.06], [-0.0, 2.96, 10.93], [-2.57, 13.34, 11.55], [1.6, 3.02, 12.37], [4.28, 4.32, 12.37], [4.39, 1.55, 12.37], [2.57, 1.48, 13.33], [0.0, 2.96, 13.78], [0.97, 1.42, 14.73], [3.42, 0.13, 14.73], [3.32, 2.9, 14.73], [0.0, 0.0, 15.54], [2.57, 1.48, 16.21], [4.39, 1.29, 17.04], [1.82, 3.16, 17.04], [1.49, 0.0, 17.04], [0.0, 2.96, 17.87], [0.0, 0.0, 18.54], [3.54, 3.02, 19.35], [0.85, 4.32, 19.35], [0.75, 1.55, 19.35], [2.57, 1.48, 20.3], [0.0, 2.96, 20.76], [4.17, 1.42, 21.71], [1.72, 0.13, 21.71], [1.82, 2.9, 21.71], [2.57, 13.34, 22.52], [2.56, 1.51, 23.16], [3.32, 3.16, 24.06], [0.72, 1.31, 23.99], [3.6, 0.02, 23.99], [-0.0, 2.98, 24.93], [5.07, 0.04, 25.47], [1.6, 2.97, 26.29], [4.11, 4.31, 26.67], [4.42, 1.61, 26.37], [2.52, 1.32, 26.81], [2.57, 7.41, 7.35], [1.62, 5.83, 7.74], [4.24, 4.57, 7.74], [-0.73, 7.37, 7.74], [2.57, 4.44, 8.57], [-0.0, 5.93, 9.1], [0.75, 7.6, 10.06], [3.31, 5.75, 10.06], [1.07, 4.44, 10.06], [2.57, 7.41, 10.93], [2.57, 4.45, 11.55], [-0.97, 7.47, 12.37], [1.72, 8.77, 12.37], [1.82, 6.0, 12.37], [0.0, 5.93, 13.33], [2.57, 7.41, 13.78], [3.54, 5.87, 14.73], [0.85, 4.57, 14.73], [0.75, 7.34, 14.73], [2.57, 4.45, 15.54], [0.0, 5.93, 16.21], [1.82, 5.73, 17.04], [-0.74, 7.61, 17.04], [4.05, 4.45, 17.04], [2.57, 7.41, 17.87], [2.57, 4.45, 18.54], [0.97, 7.47, 19.35], [3.42, 8.77, 19.35], [3.32, 6.0, 19.35], [0.0, 5.93, 20.3], [2.57, 7.41, 20.76], [1.6, 5.87, 21.71], [-0.85, 4.57, 21.71], [-0.75, 7.34, 21.71], [2.57, 4.45, 22.56], [0.0, 5.92, 23.21], [0.81, 7.62, 24.0], [3.32, 5.69, 24.07], [1.06, 4.43, 24.02], [2.58, 7.34, 24.99], [2.52, 4.46, 25.6], [-0.92, 7.35, 26.19], [1.57, 8.89, 26.62], [1.68, 5.96, 26.28], [0.01, 5.96, 27.43], [-0.0, 11.86, 7.35], [-0.95, 10.28, 7.74], [1.68, 9.02, 7.74], [1.84, 11.82, 7.74], [-0.0, 8.89, 8.57], [2.57, 10.37, 9.1], [-1.82, 12.04, 10.06], [0.75, 10.19, 10.06], [-1.5, 8.89, 10.06], [-0.0, 11.86, 10.93], [0.0, 8.89, 11.55], [1.6, 11.92, 12.37], [-0.85, 13.21, 12.37], [-0.75, 10.44, 12.37], [2.57, 10.38, 13.33], [0.0, 11.86, 13.78], [0.97, 10.32, 14.73], [-1.72, 9.02, 14.73], [-1.82, 11.79, 14.73], [0.0, 8.89, 15.54], [2.57, 10.38, 16.21], [-0.74, 10.18, 17.04], [1.82, 12.06, 17.04], [1.49, 8.89, 17.04], [0.0, 11.86, 17.87], [0.0, 8.89, 18.54], [-1.6, 11.92, 19.35], [0.85, 13.21, 19.35], [0.75, 10.44, 19.35], [2.57, 10.38, 20.3], [0.0, 11.86, 20.76], [-0.97, 10.32, 21.71], [1.72, 9.02, 21.71], [1.82, 11.79, 21.71], [0.01, 8.9, 22.53], [2.56, 10.37, 23.17], [-1.85, 12.05, 23.99], [0.75, 10.16, 24.02], [-1.51, 8.86, 24.02], [-0.05, 11.82, 24.94], [-0.02, 8.8, 25.49], [1.52, 12.0, 26.2], [-0.99, 13.12, 26.28], [-0.74, 10.32, 26.3], [2.62, 10.6, 26.84], [-0.45, 2.69, 48.42], [1.03, 4.09, 48.64], [3.22, 1.29, 48.65], [2.27, 0.89, 47.21], [1.98, 4.49, 47.21], [2.76, 6.02, 47.52], [0.84, 1.92, 46.93], [3.4, 3.46, 46.93], [3.29, 0.89, 45.75], [0.96, 4.49, 45.75], [-0.45, 2.69, 45.34], [0.2, 6.02, 44.49], [0.31, 1.07, 44.2], [3.93, 4.31, 44.2], [2.85, 4.27, 42.81], [1.39, 1.11, 42.81], [2.12, 2.69, 42.81], [1.49, 5.4, 42.81], [0.19, 13.33, 42.81], [3.9, 4.31, 41.38], [0.35, 1.07, 41.38], [0.2, 6.03, 41.14], [-0.44, 2.69, 40.23], [0.99, 4.41, 39.99], [3.26, 0.97, 39.99], [2.21, 0.93, 38.57], [2.03, 4.45, 38.57], [2.76, 6.03, 38.57], [0.85, 2.06, 38.57], [3.4, 3.32, 38.57], [3.25, 0.97, 37.14], [0.99, 4.41, 37.14], [-0.44, 2.69, 36.9], [0.2, 6.03, 35.99], [0.35, 1.07, 35.75], [3.9, 4.31, 35.75], [2.85, 4.27, 34.32], [1.39, 1.11, 34.33], [2.12, 2.69, 34.32], [1.49, 5.4, 34.32], [0.19, 13.33, 34.33], [3.88, 4.31, 32.88], [0.34, 1.09, 32.88], [0.2, 5.99, 32.7], [-0.5, 2.7, 31.69], [0.98, 4.42, 31.49], [3.2, 0.98, 31.46], [2.14, 0.96, 30.04], [1.93, 4.51, 30.01], [-1.08, 12.68, 29.89], [0.72, 2.02, 29.99], [3.34, 3.46, 30.04], [3.1, 1.28, 28.61], [0.8, 4.49, 28.66], [-0.52, 2.86, 28.36], [0.84, 9.36, 48.42], [2.31, 10.76, 48.64], [-0.63, 7.96, 48.65], [3.55, 7.56, 47.21], [-1.88, 11.16, 47.21], [-1.09, 12.7, 47.52], [2.13, 8.59, 46.93], [-0.45, 10.13, 46.93], [-0.56, 7.56, 45.75], [2.24, 11.16, 45.75], [0.84, 9.36, 45.34], [1.48, 12.7, 44.49], [1.6, 7.74, 44.2], [0.08, 10.98, 44.2], [-1.0, 10.94, 42.81], [2.68, 7.78, 42.81], [-1.73, 9.36, 42.81], [2.78, 12.07, 42.81], [-1.1, 6.65, 42.81], [0.04, 10.98, 41.38], [1.63, 7.74, 41.38], [1.48, 12.7, 41.14], [0.84, 9.36, 40.23], [2.28, 11.08, 39.99], [-0.6, 7.64, 39.99], [3.5, 7.6, 38.57], [-1.82, 11.12, 38.57], [-1.09, 12.7, 38.57], [2.13, 8.73, 38.57], [-0.45, 9.99, 38.57], [-0.6, 7.64, 37.14], [2.28, 11.08, 37.14], [0.84, 9.36, 36.9], [1.48, 12.7, 35.99], [1.63, 7.74, 35.75], [0.05, 10.98, 35.75], [-1.0, 10.94, 34.32], [2.68, 7.78, 34.33], [-1.73, 9.36, 34.32], [2.78, 12.07, 34.32], [-1.1, 6.65, 34.33], [0.05, 11.0, 32.89], [1.64, 7.72, 32.91], [1.48, 12.73, 32.67], [0.89, 9.37, 31.84], [2.31, 11.1, 31.51], [-0.58, 7.59, 31.57], [3.59, 7.5, 30.12], [-1.78, 11.11, 30.09], [2.72, 6.05, 29.77], [2.23, 8.62, 30.23], [-0.38, 10.0, 30.14], [-0.39, 7.52, 28.77], [2.35, 10.77, 28.7], [0.92, 9.15, 28.68]], "relaxed_positions_A": [[-0.0, 2.96, 7.35], [4.19, 1.39, 7.74], [1.68, 0.12, 7.74], [1.84, 2.93, 7.74], [2.57, 13.34, 8.57], [2.57, 1.48, 9.1], [3.32, 3.15, 10.06], [0.75, 1.3, 10.06], [1.07, 13.34, 10.06], [-0.0, 2.96, 10.93], [-2.57, 13.34, 11.55], [1.6, 3.02, 12.37], [4.28, 4.32, 12.37], [4.39, 1.55, 12.37], [2.57, 1.48, 13.33], [0.0, 2.96, 13.78], [0.97, 1.42, 14.73], [3.42, 0.13, 14.73], [3.32, 2.9, 14.73], [0.0, 0.0, 15.54], [2.57, 1.48, 16.21], [4.39, 1.29, 17.04], [1.82, 3.16, 17.04], [1.49, 0.0, 17.04], [0.0, 2.96, 17.87], [0.0, 0.0, 18.54], [3.54, 3.02, 19.35], [0.85, 4.32, 19.35], [0.75, 1.55, 19.35], [2.57, 1.48, 20.3], [0.0, 2.96, 20.76], [4.17, 1.42, 21.71], [1.72, 0.13, 21.71], [1.82, 2.9, 21.71], [2.57, 13.34, 22.5], [2.56, 1.5, 23.16], [3.31, 3.16, 24.06], [0.73, 1.3, 24.0], [3.61, 0.02, 24.0], [0.0, 2.97, 24.91], [5.09, 0.02, 25.46], [1.59, 2.97, 26.29], [4.1, 4.3, 26.68], [4.44, 1.6, 26.38], [2.52, 1.33, 26.78], [2.57, 7.41, 7.35], [1.62, 5.83, 7.74], [4.24, 4.57, 7.74], [-0.73, 7.37, 7.74], [2.57, 4.44, 8.57], [-0.0, 5.93, 9.1], [0.75, 7.6, 10.06], [3.31, 5.75, 10.06], [1.07, 4.44, 10.06], [2.57, 7.41, 10.93], [2.57, 4.45, 11.55], [-0.97, 7.47, 12.37], [1.72, 8.77, 12.37], [1.82, 6.0, 12.37], [0.0, 5.93, 13.33], [2.57, 7.41, 13.78], [3.54, 5.87, 14.73], [0.85, 4.57, 14.73], [0.75, 7.34, 14.73], [2.57, 4.45, 15.54], [0.0, 5.93, 16.21], [1.82, 5.73, 17.04], [-0.74, 7.61, 17.04], [4.05, 4.45, 17.04], [2.57, 7.41, 17.87], [2.57, 4.45, 18.54], [0.97, 7.47, 19.35], [3.42, 8.77, 19.35], [3.32, 6.0, 19.35], [0.0, 5.93, 20.3], [2.57, 7.41, 20.76], [1.6, 5.87, 21.71], [-0.85, 4.57, 21.71], [-0.75, 7.34, 21.71], [2.57, 4.45, 22.54], [0.0, 5.92, 23.21], [0.82, 7.61, 24.0], [3.32, 5.69, 24.08], [1.06, 4.43, 24.02], [2.58, 7.34, 25.02], [2.51, 4.46, 25.59], [-0.89, 7.33, 26.19], [1.63, 8.85, 26.57], [1.68, 5.95, 26.3], [0.0, 5.96, 27.42], [-0.0, 11.86, 7.35], [-0.95, 10.28, 7.74], [1.68, 9.02, 7.74], [1.84, 11.82, 7.74], [-0.0, 8.89, 8.57], [2.57, 10.37, 9.1], [-1.82, 12.04, 10.06], [0.75, 10.19, 10.06], [-1.5, 8.89, 10.06], [-0.0, 11.86, 10.93], [0.0, 8.89, 11.55], [1.6, 11.92, 12.37], [-0.85, 13.21, 12.37], [-0.75, 10.44, 12.37], [2.57, 10.38, 13.33], [0.0, 11.86, 13.78], [0.97, 10.32, 14.73], [-1.72, 9.02, 14.73], [-1.82, 11.79, 14.73], [0.0, 8.89, 15.54], [2.57, 10.38, 16.21], [-0.74, 10.18, 17.04], [1.82, 12.06, 17.04], [1.49, 8.89, 17.04], [0.0, 11.86, 17.87], [0.0, 8.89, 18.54], [-1.6, 11.92, 19.35], [0.85, 13.21, 19.35], [0.75, 10.44, 19.35], [2.57, 10.38, 20.3], [0.0, 11.86, 20.76], [-0.97, 10.32, 21.71], [1.72, 9.02, 21.71], [1.82, 11.79, 21.71], [0.01, 8.9, 22.51], [2.56, 10.37, 23.17], [-1.83, 12.04, 24.0], [0.74, 10.16, 24.02], [-1.51, 8.88, 24.05], [-0.02, 11.82, 24.95], [-0.02, 8.77, 25.47], [1.55, 11.98, 26.18], [-0.97, 13.1, 26.28], [-0.65, 10.28, 26.43], [2.66, 10.57, 26.8], [-0.48, 2.69, 48.36], [0.99, 4.09, 48.59], [3.18, 1.29, 48.59], [2.23, 0.89, 47.15], [1.94, 4.49, 47.15], [2.73, 6.03, 47.46], [0.81, 1.92, 46.87], [3.36, 3.46, 46.87], [3.25, 0.89, 45.7], [0.92, 4.49, 45.69], [-0.48, 2.69, 45.28], [0.16, 6.03, 44.44], [0.28, 1.08, 44.15], [3.89, 4.31, 44.15], [2.82, 4.27, 42.75], [1.35, 1.11, 42.75], [2.08, 2.69, 42.75], [1.45, 5.4, 42.75], [0.15, 13.33, 42.75], [3.86, 4.31, 41.32], [0.31, 1.07, 41.32], [0.16, 6.03, 41.09], [-0.48, 2.69, 40.17], [0.95, 4.41, 39.94], [3.22, 0.97, 39.94], [2.17, 0.93, 38.51], [2.0, 4.45, 38.51], [2.73, 6.03, 38.51], [0.81, 2.06, 38.51], [3.36, 3.32, 38.51], [3.22, 0.97, 37.08], [0.95, 4.41, 37.08], [-0.48, 2.69, 36.85], [0.16, 6.03, 35.93], [0.31, 1.08, 35.7], [3.86, 4.31, 35.7], [2.82, 4.27, 34.27], [1.35, 1.11, 34.27], [2.08, 2.69, 34.27], [1.45, 5.4, 34.27], [0.15, 13.33, 34.27], [3.85, 4.31, 32.84], [0.3, 1.09, 32.84], [0.16, 6.0, 32.63], [-0.53, 2.7, 31.64], [0.97, 4.4, 31.48], [3.16, 0.99, 31.44], [2.12, 0.95, 30.01], [1.92, 4.5, 30.0], [-1.11, 12.69, 29.92], [0.7, 2.02, 29.96], [3.33, 3.44, 30.01], [3.08, 1.26, 28.59], [0.78, 4.5, 28.67], [-0.52, 2.85, 28.3], [0.8, 9.36, 48.36], [2.27, 10.76, 48.59], [-0.67, 7.96, 48.59], [3.52, 7.56, 47.15], [-1.91, 11.16, 47.15], [-1.13, 12.7, 47.46], [2.09, 8.59, 46.87], [-0.49, 10.13, 46.87], [-0.6, 7.56, 45.7], [2.21, 11.16, 45.69], [0.8, 9.36, 45.28], [1.44, 12.7, 44.44], [1.56, 7.75, 44.15], [0.04, 10.98, 44.15], [-1.03, 10.94, 42.75], [2.64, 7.79, 42.75], [-1.77, 9.36, 42.75], [2.74, 12.07, 42.75], [-1.13, 6.66, 42.75], [0.01, 10.98, 41.32], [1.6, 7.75, 41.32], [1.44, 12.7, 41.09], [0.8, 9.36, 40.17], [2.24, 11.08, 39.94], [-0.63, 7.65, 39.94], [3.46, 7.61, 38.51], [-1.86, 11.12, 38.51], [-1.12, 12.7, 38.51], [2.1, 8.74, 38.51], [-0.49, 9.99, 38.51], [-0.63, 7.65, 37.08], [2.24, 11.08, 37.08], [0.8, 9.36, 36.85], [1.44, 12.7, 35.93], [1.6, 7.75, 35.7], [0.01, 10.98, 35.7], [-1.03, 10.94, 34.27], [2.64, 7.79, 34.27], [-1.77, 9.36, 34.27], [2.74, 12.07, 34.27], [-1.13, 6.66, 34.27], [0.02, 10.99, 32.85], [1.6, 7.73, 32.86], [1.44, 12.73, 32.6], [0.84, 9.36, 31.76], [2.26, 11.1, 31.48], [-0.65, 7.63, 31.55], [3.54, 7.54, 30.08], [-1.84, 11.11, 30.05], [2.72, 6.04, 29.83], [2.16, 8.63, 30.14], [-0.44, 10.01, 30.09], [-0.42, 7.53, 28.76], [2.29, 10.81, 28.65], [0.83, 9.22, 28.57]], "largest_force_eV_per_A": 0.054}, "run_times": ["structure search with the learned potential PET-MAD and D3 (245 atoms): 548 s on 16 vCPUs (AMD EPYC).", "r²SCAN+rVV10 potentials and edges of a bulk crystal in our DFT code, 2 runs (11 to 30 atoms): 6 to 8 s each on 16 vCPUs (AMD EPYC).", "HSE06 band edges of a bulk crystal in our DFT code (30 atoms): 26 s on 60 vCPUs (AMD EPYC).", "HSE06 band edges of a bulk crystal in our DFT code (11 atoms): 14 s on 16 vCPUs (Intel Xeon).", "r²SCAN+rVV10 relaxation of a slab in our DFT code, 3 runs (110 to 245 atoms): 50 to 1,271 s each on 16 vCPUs (AMD EPYC, Intel Xeon).", "r²SCAN+rVV10 single point of a slab in our DFT code, 3 runs (110 to 245 atoms): 57 to 225 s each on 16 vCPUs (AMD EPYC)."]}